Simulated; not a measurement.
{"material": "Fm-3m Ir₂P(100) on P-3m1 Ba₃MgNb₂O₉(01-11)", "family": "metals on semiconductors and insulators", "design": {"substrate": "Ba3MgNb2O9", "film": "Ir2P", "fit": 1}, "method": "One abrupt interface between two stoichiometric slabs in vacuum, at 0 K, with the film strained to the substrate. Indices are on the axes of each space group's standard setting. Each crystal was relaxed beforehand in r²SCAN+rVV10 in VASP. The learned potential PET-MAD ranked its faces and endings, and with D3 chose the arrangement, and but for magnetic metals and some other magnets set the film's thinning and inner displacements and each slab's far face, which DFT holds as they are. r²SCAN+rVV10 in our DFT code (PAW, 480 eV, dipole correction) relaxed up to 6 Å on each side of the interface, and the same atoms of each slab alone, for up to three pairs of endings. The values are those of the pair with the highest work of separation less the cost of its two cuts, which is the potential's less what the bare slabs gain in DFT. Band edges are those of the unstrained bulk crystals in HSE06, plus any spin–orbit shift from r²SCAN in VASP, lined up by the atoms' potentials in each slab's middle, and followed to the interface along any field there.", "check_against_measurements": {"summary": "The barriers were compared with published measurements on 249 pairs, whatever face was measured and with a pair's two barriers related by its measured gap, and were 0.45 eV off for electrons and 0.53 for holes (root mean square), with the largest misses on wide gaps. Their differences between two substrates under one metal beat predicting none, though for electrons only narrowly without the gaps of over 5 eV, but those between two metals on one substrate didn't: they were 0.44 eV off against 0.38, though 70% of those measured at 0.2 eV or more had the right sign. The works were compared with those of 62 pairs, mostly from liquid drops on ceramics or glass and then raised by 28% (the median by which the solid metals' calculated surface energies exceed their liquids' measured surface tensions), and were 0.76 J/m² too high on average, most of all on nitrides, SiC and diamond, and their differences were worse than predicting none (1.04 against 0.54 J/m²). The dipole is unchecked. Where two metals' barriers were calculated to differ by 0.65 eV or more, the measured difference was typically a third of that, so a ranking of metals is the calculation's, and may not hold in real contacts. The 25 electron barriers that were calculated at 0.6 eV or less, with 1.5 eV or more for holes, were 0.5 eV too low on average. About a fifth of the library was added after this comparison: most of its magnets, ordered alloys and semimetals, every crystal of over 24 atoms, and those with Pr, Nd or a noble gas. Eleven electron barriers with those metals, seven of them Cr's, were then 0.77 eV off, or 0.43 without Cr on BN, which was 2.2 eV too low. Three more were stopped unfinished.", "properties": {"electron barrier": {"bar": "missed, with an error in a change of substrate of 0.63 eV, against a bar of 0.40 and 1.31 for predicting no change", "least_change_taken_as_resolved": "0.65 eV"}, "hole barrier": {"bar": "missed, with an error in a change of substrate of 0.80 eV, against a bar of 0.40 and 1.71 for predicting no change", "least_change_taken_as_resolved": "0.8 eV"}}, "failed": {"a barrier's change between two metals on one substrate": "an error of 0.44 eV, against a bar of 0.40 and 0.38 for predicting no change", "work of separation": "an error in a change of 1.04 J/m², against a bar of 0.45 and 0.54 for predicting no change"}}, "known_limit": "Against measurements of liquid metals on crystals with a gap, this method's works of separation did worse than predicting no change. They are those of ideal, clean faces, and can be many times the measured ones, above all on diamond, SiC and nitrides.", "warnings": ["Nothing tests how far the two crystals would react in time, or whether this interface could be grown. Other faces, endings or oxygen contents can give very different values."], "substrate": {"formula": "Ba3MgNb2O9", "space_group": "P-3m1", "lattice_lengths_A": [5.762, 5.762, 7.072], "face": "(01-11)", "cells_in_the_ending": 1, "outer_planes_before_relaxing": "MgNb₂O₆, Ba₃O₃ at 2.1 Å", "on_the_relaxed_bare_face": "each element's outermost atom lies at a depth of 0.0 Å for O, 0.0 Å for Mg, 0.1 Å for Nb and 1.9 Å for Ba", "hse06_gap_eV": 4.26, "r2scan_rvv10_gap_without_spin_orbit_coupling_eV": 3.29, "spin_orbit_coupling_included": true, "bare_ionisation_energy_eV": 7.3, "bare_electron_affinity_eV": 3.04}, "film": {"formula": "Ir2P", "space_group": "Fm-3m", "lattice_lengths_A": [5.531, 5.531, 5.531], "face": "(100)", "cells_in_the_ending": 1, "outer_planes_before_relaxing": "Ir₂, P at 1.4 Å, Ir₂ at 2.8 Å", "on_the_relaxed_bare_face": "each element's outermost atom lies at a depth of 0.0 Å for Ir and 1.2 Å for P", "note": "The lattice lengths are the unstrained crystal's, and the bare levels the strained film's.", "bare_work_function_eV": 5.07}, "fit": "3 cells of Ir₂P(100) on 1 of Ba₃MgNb₂O₉(01-11), with [001] along [2-1-10], in 49.9 Å² and 120 atoms; the film is strained by +4.3% and +4.2% in the plane and −1.2% along its normal", "values": {"electron_barrier_eV": 1.66, "hole_barrier_eV": 2.6, "work_of_separation_J_per_m2": 3.35, "shortest_distance_across_A": 2.12, "interface_dipole_eV": 0.36}, "standard_errors": {}, "definitions": {"electron_barrier_eV": "The substrate's conduction edge less the Fermi level.", "hole_barrier_eV": "The Fermi level less the substrate's valence edge.", "work_of_separation_J_per_m2": "The energy to part the interface into two relaxed slabs, with the film still strained.", "shortest_distance_across_A": "The shortest distance between an atom of the substrate and one of the film.", "interface_dipole_eV": "How far joining raises the film's levels against the substrate's, from where a common vacuum level puts them."}, "search": ["the learned potential PET-MAD, with D3's dispersion, relaxed 32 placings of 4 pairs of endings, and has a work of separation of 3.46 J/m² for this one", "Ba₃MgNb₂O₉ ends, before relaxing and in one cell of its face, in MgNb₂O₆, Ba₃O₃ at 2.1 Å", "Ir₂P ends, before relaxing and in one cell of its face, in Ir₂, P at 1.4 Å, Ir₂ at 2.8 Å"], "other_endings": [], "bonding": "shortest distance across 2.12 Å (Ir–O, the film's atom first); contacts within 1.17 times their covalent radii and 0.7 Å of both atoms' shortest: Ir–O 12.0 per nm² at 2.12–2.13 Å, Ir–Nb 8.0 per nm² at 2.77–2.81 Å", "structure": {"cell_A": [[5.762, 0.0, 0.0], [2.881, 8.655, 0.0], [0.0, 0.0, 46.08]], "symbols": "O Ba Ba Ba O O Nb O O Mg O O O O Nb O Ba Ba O Ba O Nb O O Mg O O O O Nb O Ba Ba O Ba O Nb O O Mg O O O O Nb O Ba Ba O Ba O Nb O O Mg O O O O Nb O Ba Ba O Ba O Nb O O Mg O O O O Nb P Ir Ir P Ir Ir P Ir Ir P Ir Ir P Ir Ir P Ir Ir P Ir Ir P Ir Ir P Ir Ir P Ir Ir P Ir Ir P Ir Ir P Ir Ir P Ir Ir P Ir Ir", "substrate_atoms": 75, "positions_from_the_learned_potential_A": [[5.76, 8.63, 6.82], [2.89, 8.61, 7.02], [5.77, 5.96, 6.99], [2.89, 2.68, 6.99], [2.88, 5.72, 6.96], [5.76, 2.83, 6.95], [5.76, 2.82, 8.88], [7.24, 7.13, 8.93], [4.29, 7.13, 8.93], [5.76, 8.63, 8.92], [7.19, 4.29, 8.93], [4.33, 4.28, 8.93], [1.4, 1.47, 8.94], [4.37, 1.47, 8.95], [2.88, 5.79, 8.94], [2.88, 5.7, 10.91], [5.76, 5.74, 11.0], [2.88, 2.87, 11.01], [5.76, 2.85, 11.0], [2.88, 8.61, 10.99], [5.76, 8.64, 11.06], [5.76, 8.55, 12.98], [4.36, 4.24, 13.02], [7.16, 4.24, 13.02], [2.88, 5.74, 13.03], [4.32, 1.41, 13.03], [1.44, 1.41, 13.03], [7.16, 7.24, 13.04], [4.36, 7.24, 13.04], [5.76, 2.93, 13.08], [5.76, 2.85, 15.0], [2.88, 2.86, 15.07], [2.88, 8.63, 15.07], [5.76, 8.63, 15.07], [5.76, 5.75, 15.07], [2.88, 5.76, 15.14], [2.88, 5.68, 17.06], [1.48, 1.37, 17.1], [4.28, 1.37, 17.1], [5.76, 2.86, 17.11], [4.32, 7.19, 17.11], [7.2, 7.19, 17.11], [4.28, 4.36, 17.12], [1.48, 4.36, 17.12], [2.88, 0.05, 17.16], [5.76, 8.62, 19.08], [5.76, 5.75, 19.15], [2.88, 8.64, 19.15], [2.88, 5.75, 19.15], [2.88, 2.87, 19.15], [5.76, 2.88, 19.21], [5.76, 2.81, 21.14], [7.24, 7.15, 21.16], [4.28, 7.15, 21.16], [5.76, 8.64, 21.21], [7.2, 4.31, 21.17], [4.32, 4.31, 21.17], [1.4, 1.49, 21.21], [4.36, 1.49, 21.21], [2.88, 5.84, 21.22], [2.88, 5.73, 23.12], [2.88, 2.87, 23.22], [5.76, 5.78, 23.23], [5.76, 2.91, 23.25], [2.88, 8.65, 23.23], [5.76, 8.63, 23.34], [5.76, 8.59, 25.29], [4.34, 4.29, 25.15], [7.18, 4.29, 25.15], [2.88, 5.76, 25.17], [4.33, 1.45, 25.15], [1.43, 1.44, 25.15], [7.19, 7.23, 25.16], [4.33, 7.23, 25.16], [5.76, 2.94, 25.35], [2.89, 8.65, 39.26], [1.45, 1.44, 38.11], [4.33, 7.21, 38.11], [2.89, 5.77, 36.71], [4.32, 7.21, 35.38], [7.21, 7.21, 35.38], [2.88, 8.65, 34.02], [7.21, 7.21, 32.65], [4.32, 7.21, 32.65], [2.88, 5.76, 31.27], [4.32, 7.2, 29.92], [1.44, 1.43, 29.91], [2.88, 8.62, 28.52], [7.2, 7.2, 27.25], [4.32, 7.2, 27.25], [2.89, 2.88, 39.26], [4.33, 4.32, 38.11], [4.33, 1.44, 38.11], [5.77, 8.65, 36.71], [4.32, 1.44, 35.38], [1.44, 1.44, 35.38], [2.88, 2.88, 34.02], [1.44, 1.44, 32.65], [4.32, 1.44, 32.65], [5.76, 8.65, 31.26], [4.32, 1.43, 29.91], [4.32, 4.32, 29.92], [2.88, 2.9, 28.52], [1.44, 1.43, 27.24], [4.32, 1.43, 27.24], [5.77, 5.76, 39.26], [7.21, 7.21, 38.11], [1.45, 4.32, 38.11], [5.77, 2.88, 36.71], [1.44, 4.32, 35.38], [4.32, 4.32, 35.38], [5.76, 5.77, 34.02], [4.32, 4.32, 32.65], [1.44, 4.32, 32.65], [5.76, 2.88, 31.26], [1.44, 4.32, 29.92], [7.2, 7.2, 29.92], [5.76, 5.77, 28.5], [4.32, 4.32, 27.24], [1.44, 4.32, 27.25]], "relaxed_positions_A": [[5.76, 8.63, 6.82], [2.89, 8.61, 7.02], [5.77, 5.96, 6.99], [2.89, 2.68, 6.99], [2.88, 5.72, 6.96], [5.76, 2.83, 6.95], [5.76, 2.82, 8.88], [7.24, 7.13, 8.93], [4.29, 7.13, 8.93], [5.76, 8.63, 8.92], [7.19, 4.29, 8.93], [4.33, 4.28, 8.93], [1.4, 1.47, 8.94], [4.37, 1.47, 8.95], [2.88, 5.79, 8.94], [2.88, 5.7, 10.91], [5.76, 5.74, 11.0], [2.88, 2.87, 11.01], [5.76, 2.85, 11.0], [2.88, 8.61, 10.99], [5.76, 8.64, 11.06], [5.76, 8.55, 12.98], [4.36, 4.24, 13.02], [7.16, 4.24, 13.02], [2.88, 5.74, 13.03], [4.32, 1.41, 13.03], [1.44, 1.41, 13.03], [7.16, 7.24, 13.04], [4.36, 7.24, 13.04], [5.76, 2.93, 13.08], [5.76, 2.85, 15.0], [2.88, 2.86, 15.07], [2.88, 8.63, 15.07], [5.76, 8.63, 15.07], [5.76, 5.75, 15.07], [2.88, 5.76, 15.14], [2.88, 5.68, 17.06], [1.48, 1.37, 17.1], [4.28, 1.37, 17.1], [5.76, 2.86, 17.11], [4.32, 7.19, 17.11], [7.2, 7.19, 17.11], [4.28, 4.36, 17.12], [1.48, 4.36, 17.12], [2.88, 0.05, 17.16], [5.76, 8.62, 19.08], [5.76, 5.75, 19.15], [2.88, 8.64, 19.15], [2.88, 5.75, 19.15], [2.88, 2.87, 19.15], [5.76, 2.88, 19.21], [5.76, 2.82, 21.14], [7.24, 7.15, 21.16], [4.28, 7.15, 21.16], [5.76, 8.64, 21.21], [7.2, 4.31, 21.17], [4.32, 4.31, 21.17], [1.4, 1.49, 21.21], [4.36, 1.49, 21.21], [2.88, 5.83, 21.22], [2.88, 5.74, 23.12], [2.88, 2.86, 23.22], [5.76, 5.78, 23.23], [5.76, 2.92, 23.26], [2.88, 8.65, 23.23], [5.76, 8.63, 23.33], [5.76, 8.58, 25.29], [4.34, 4.29, 25.15], [7.18, 4.29, 25.15], [2.88, 5.76, 25.14], [4.33, 1.44, 25.15], [1.43, 1.44, 25.15], [7.19, 7.24, 25.16], [4.33, 7.24, 25.16], [5.76, 2.95, 25.34], [2.89, 8.65, 39.28], [1.45, 1.44, 38.14], [4.33, 7.21, 38.14], [2.88, 5.77, 36.73], [4.32, 7.21, 35.4], [7.2, 7.21, 35.4], [2.88, 8.65, 34.04], [7.2, 7.21, 32.68], [4.32, 7.21, 32.68], [2.88, 5.76, 31.3], [4.32, 7.2, 29.95], [1.44, 1.44, 29.93], [2.88, 8.63, 28.57], [7.2, 7.21, 27.28], [4.33, 7.21, 27.28], [2.89, 2.88, 39.28], [4.33, 4.32, 38.14], [4.33, 1.44, 38.14], [5.76, 8.65, 36.73], [4.32, 1.44, 35.4], [1.44, 1.44, 35.4], [2.88, 2.88, 34.04], [1.44, 1.44, 32.68], [4.32, 1.44, 32.68], [5.76, 8.65, 31.29], [4.32, 1.43, 29.94], [4.32, 4.32, 29.94], [2.88, 2.89, 28.57], [1.44, 1.44, 27.28], [4.32, 1.44, 27.28], [5.77, 5.76, 39.28], [7.21, 7.21, 38.14], [1.45, 4.32, 38.14], [5.76, 2.88, 36.73], [1.44, 4.32, 35.4], [4.32, 4.32, 35.4], [5.76, 5.77, 34.04], [4.32, 4.32, 32.68], [1.44, 4.32, 32.68], [5.76, 2.88, 31.29], [1.44, 4.32, 29.94], [7.2, 7.2, 29.94], [5.76, 5.77, 28.56], [4.33, 4.32, 27.27], [1.44, 4.31, 27.28]], "largest_force_eV_per_A": 0.01}, "run_times": ["structure search with the learned potential PET-MAD and D3 (120 atoms): 272 s on 16 vCPUs (AMD EPYC).", "r²SCAN+rVV10 potentials and edges of a bulk crystal in our DFT code (15 atoms): 8 s on 16 vCPUs (AMD EPYC).", "HSE06 band edges of a bulk crystal in our DFT code (15 atoms): 10 s on 16 vCPUs (AMD EPYC).", "r²SCAN+rVV10 relaxation of a slab in our DFT code, 3 runs (45 to 120 atoms): 47 to 475 s each on 16 vCPUs (AMD EPYC).", "r²SCAN+rVV10 single point of a slab in our DFT code, 3 runs (45 to 120 atoms): 45 to 222 s each on 16 vCPUs (AMD EPYC)."]}